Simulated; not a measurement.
{"property": "wetting of a surface by a metal: the energies of its first pseudomorphic layers", "metal": "Ir", "substrate": "Au(111)", "series": ["Whole layers on Au(111), by the metal", "Whole layers of Ir, by the substrate"], "slab": "The slab was cut from the bulk crystal, and its lowest 2 atoms are held. Its cell has 8 atoms.", "method": "Plane-wave PAW DFT, with a dipole correction, a 17×17 k-mesh and 0.15 eV of Gaussian smearing, from which the energies are extrapolated to none. r²SCAN+rVV10 (cutoff 570 eV) chose the structures. PBEsol (420 eV), rev-vdW-DF2 (420 eV) and RPBE (420 eV) relaxed those again wherever they give a value, with no wider search. Each of these has its own lattice constant. In the DFT code each final energy had a search for lower electronic states with collinear spins, which doesn't try every magnetic order. There is no spin–orbit, zero-point or thermal term, and no vibrations were calculated. The free atom is in each method's lowest state, which needn't be the real atom's.", "search": "Each layer has one atom in the face's smallest cell. It was relaxed from each deep hollow of the best stack so far. Each method then relaxed the best again from a shifted start with no symmetry, while the other places may be saddles. The buried layer began as the first, with its atom and the substrate's top one swapped. The face's smallest cell allows nothing with a longer period, such as a slightly denser or looser layer, a dislocation, a ripple, or an alloy or antiferromagnetic order within a layer, any of which could lie lower. The clean face is unreconstructed too, which favours wetting where the real one reconstructs.", "definitions": "A layer's energy is the best stack's with it less the best without it, for each atom, over the unstrained bulk metal. If the first is negative, a whole layer is lower than large islands on this bare surface, so the metal wets it in equilibrium. If it's positive, this pseudomorphic layer alone doesn't wet.", "known_errors": "This method missed our own mark against measurements. In r²SCAN+rVV10 the first layer's sign gave the observed growth in 29 of 35 pairs, and wrongly said 'wets' in 1 and 'does not wet' in 5, while guessing that metals alone are wetted gets 29. Most of the latter misses are cobalt's. Real growth needn't be in equilibrium, and no nitride or carbide was among those pairs. On twelve of their own faces, metals' layers, which should be zero, were within 0.04 eV of it (about 1% of their cohesive energies). The smallest cell can hold a layer that isn't stable. Growing a stack layer by layer can miss a lower one. ", "layers'_energies_over_the_bulk_metal_eV": {"layer 1": {"r²SCAN+rVV10": 1.56, "PBEsol": 1.54, "rev-vdW-DF2": 1.53, "RPBE": 1.56}, "layer 2": {"r²SCAN+rVV10": 0.13, "PBEsol": 0.06, "rev-vdW-DF2": 0.08, "RPBE": 0.12}, "layer 3": {"r²SCAN+rVV10": 0.19, "PBEsol": 0.17, "rev-vdW-DF2": 0.18, "RPBE": 0.22}}, "agreement_on_the_sign": {"layer 1": "all 4 methods agree", "layer 2": "all 4 methods agree", "layer 3": "all 4 methods agree"}, "first_layer's_change_of_the_surface_energy_J_per_m2": {"r²SCAN+rVV10": 3.43, "PBEsol": 3.42, "rev-vdW-DF2": 3.31, "RPBE": 3.28}, "first_layer's_binding_against_free_atoms_eV": {"r²SCAN+rVV10": 6.02, "PBEsol": 6.83, "rev-vdW-DF2": 6.18, "RPBE": 4.97}, "first_layer_buried_under_the_substrate's_top_layer_over_lying_on_it_eV": {"r²SCAN+rVV10": -0.45, "PBEsol": -0.5, "rev-vdW-DF2": -0.48, "RPBE": -0.48}, "free_atom's_unpaired_electrons": {"r²SCAN+rVV10": 3.0, "PBEsol": 3.0, "rev-vdW-DF2": 3.0, "RPBE": 3.0}, "bulk_metal_cohesive_energy_eV": {"r²SCAN+rVV10": 7.58, "PBEsol": 8.38, "rev-vdW-DF2": 7.71, "RPBE": 6.53}, "in_r²SCAN+rVV10": {"surface_cell_ang": [[2.9, 0.0], [1.45, 2.511]], "bulk_metal": "fcc, with a = 3.834 Å", "principal_strains_of_the_layers_percent": {"against its own fcc (111)": [7.0, 7.0]}, "clean_slab": {"work_function_eV": 5.26}, "with 1 layer": {"neighbours_beneath_from_the_first_layer_up": ["3 Au at 2.79 Å, and straight above Au at a depth of 6.95 Å"], "top_layer's_other_places_over_this_one_eV": {"3 Au at 2.81 Å, and straight above Au at a depth of 4.62 Å": 0.03}, "bader_charges_from_the_first_layer_up_e": [-0.03], "Hirshfeld_moments_from_the_first_layer_up_muB": [0.7], "top_layer's_d_band_centre_within_-10_to_8_eV_of_the_Fermi_level_eV": -1.53, "work_function_eV": 5.95, "atoms_ang": ["Au 1.450 0.837 2.000", "Au 2.900 1.674 4.368", "Au 0.000 0.000 6.728", "Au 1.450 0.837 9.099", "Au 2.900 1.674 11.470", "Au 0.000 0.000 13.845", "Au 1.450 0.836 16.211", "Au 2.900 1.674 18.554", "Ir 4.349 2.510 20.791"]}, "with 2 layers": {"neighbours_beneath_from_the_first_layer_up": ["3 Au at 2.82 Å, and straight above Au at a depth of 7.00 Å", "3 Ir at 2.61 Å, and straight above Au at a depth of 6.63 Å"], "top_layer's_other_places_over_this_one_eV": {"3 Ir at 2.61 Å, and straight above Au at a depth of 4.29 Å": 0.07}, "bader_charges_from_the_first_layer_up_e": [0.1, -0.04], "Hirshfeld_moments_from_the_first_layer_up_muB": [0.17, 0.3], "top_layer's_d_band_centre_within_-10_to_8_eV_of_the_Fermi_level_eV": -2.1, "work_function_eV": 5.58, "atoms_ang": ["Au 1.450 0.837 2.000", "Au 2.900 1.674 4.368", "Au 0.000 0.000 6.728", "Au 1.449 0.837 9.100", "Au 2.899 1.674 11.472", "Au -0.001 0.000 13.846", "Au 1.449 0.837 16.219", "Au 2.899 1.674 18.576", "Ir 4.349 2.511 20.845", "Ir 5.799 3.348 22.852"]}, "with 3 layers": {"neighbours_beneath_from_the_first_layer_up": ["3 Au at 2.83 Å, and straight above Au at a depth of 7.01 Å", "3 Ir at 2.65 Å, and straight above Au at a depth of 6.70 Å", "3 Ir at 2.66 Å, and straight above Au at a depth of 6.41 Å"], "top_layer's_other_places_over_this_one_eV": {"2 Ir at 2.64 Å and 1 Ir at 2.65 Å, and straight above Ir at a depth of 4.09 Å": 0.08}, "bader_charges_from_the_first_layer_up_e": [0.0, 0.15, -0.1], "Hirshfeld_moments_from_the_first_layer_up_muB": [0.0, 0.0, 0.0], "top_layer's_d_band_centre_within_-10_to_8_eV_of_the_Fermi_level_eV": -1.96, "work_function_eV": 5.3, "atoms_ang": ["Au 1.450 0.837 2.000", "Au 2.900 1.674 4.368", "Au -0.008 0.001 6.729", "Au 1.433 0.839 9.102", "Au 2.875 1.677 11.474", "Au -0.034 0.004 13.851", "Au 1.409 0.842 16.222", "Au 2.853 1.679 18.581", "Ir 4.300 2.516 20.863", "Ir 5.750 3.354 22.922", "Ir 7.200 4.190 24.991"]}, "with the buried layer": {"top_atoms_ang": ["Au 0.000 -0.008 13.852", "Au 1.450 0.828 16.184", "Ir 2.900 1.664 18.414", "Au 4.349 2.501 20.663"]}}, "run_times": ["r²SCAN+rVV10 relaxation of a bulk metal in the DFT code, 2 runs (1 atoms): 8 to 12 s each on 8 vCPUs (AMD EPYC).", "r²SCAN+rVV10 relaxation of a clean slab (8 atoms): 70 s on 16 vCPUs (AMD EPYC).", "r²SCAN+rVV10 relaxation of whole layers, with the search for lower states, in the DFT code, 8 runs (9 to 11 atoms): 231 to 981 s each on 8 vCPUs (AMD EPYC).", "r²SCAN+rVV10 relaxation of whole layers from a shifted start, with no symmetry, in the DFT code, 4 runs (9 to 11 atoms): 122 to 244 s each on 8 vCPUs (AMD EPYC).", "PBEsol relaxation of a bulk metal in the DFT code, 2 runs (1 atoms): 7 to 8 s each on 8 vCPUs (AMD EPYC).", "PBEsol relaxation of a clean slab (8 atoms): 6 s on 16 vCPUs (AMD EPYC).", "PBEsol relaxation of whole layers, with the search for lower states, in the DFT code, 4 runs (9 to 11 atoms): 132 to 188 s each on 8 vCPUs (AMD EPYC).", "PBEsol relaxation of whole layers from a shifted start, with no symmetry, in the DFT code, 4 runs (9 to 11 atoms): 48 to 105 s each on 8 vCPUs (AMD EPYC).", "rev-vdW-DF2 relaxation of a bulk metal in the DFT code, 2 runs (1 atoms): 7 s each on 8 vCPUs (AMD EPYC).", "rev-vdW-DF2 relaxation of a clean slab (8 atoms): 6 s on 16 vCPUs (AMD EPYC).", "rev-vdW-DF2 relaxation of whole layers, with the search for lower states, in the DFT code, 4 runs (9 to 11 atoms): 122 to 151 s each on 8 vCPUs (AMD EPYC).", "rev-vdW-DF2 relaxation of whole layers from a shifted start, with no symmetry, in the DFT code, 4 runs (9 to 11 atoms): 51 to 168 s each on 8 vCPUs (AMD EPYC).", "RPBE relaxation of a bulk metal in the DFT code, 2 runs (1 atoms): 7 to 9 s each on 8 vCPUs (AMD EPYC).", "RPBE relaxation of a clean slab (8 atoms): 7 s on 16 vCPUs (AMD EPYC).", "RPBE relaxation of whole layers, with the search for lower states, in the DFT code, 4 runs (9 to 11 atoms): 59 to 139 s each on 8 vCPUs (AMD EPYC).", "RPBE relaxation of whole layers from a shifted start, with no symmetry, in the DFT code, 4 runs (9 to 11 atoms): 69 to 244 s each on 8 vCPUs (AMD EPYC, Intel Xeon).", "r²SCAN+rVV10 single point of a clean slab, with the search for lower states, in the DFT code (8 atoms): 102 s on 16 vCPUs (AMD EPYC).", "r²SCAN+rVV10 states of a free atom in the DFT code (1 atoms): 242 s on 8 vCPUs (AMD EPYC).", "PBEsol single point of a clean slab, with the search for lower states, in the DFT code (8 atoms): 35 s on 16 vCPUs (AMD EPYC).", "PBEsol states of a free atom in the DFT code (1 atoms): 30 s on 8 vCPUs (AMD EPYC).", "rev-vdW-DF2 single point of a clean slab, with the search for lower states, in the DFT code (8 atoms): 36 s on 16 vCPUs (AMD EPYC).", "rev-vdW-DF2 states of a free atom in the DFT code (1 atoms): 164 s on 8 vCPUs (AMD EPYC).", "RPBE single point of a clean slab, with the search for lower states, in the DFT code (8 atoms): 32 s on 16 vCPUs (AMD EPYC).", "RPBE states of a free atom in the DFT code (1 atoms): 49 s on 8 vCPUs (AMD EPYC)."]}